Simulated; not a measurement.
{"property": "how strain changes a point defect's energies", "host": "silicon", "formula": "Si", "defect": "an interstitial Zr", "symbol": "Zr_i", "method": "Plane-wave PAW DFT, in a supercell of 256 sites with one k-point away from Γ, Gaussian smearing of 0.01 eV and no symmetry, at 0 K and without vibrations, dispersion or spin–orbit coupling. Each charge starts from its own lowest site, structure and spin, which a search of many sites, rebonded shapes and random moves had found in r²SCAN and HSE06, without strain. Other low shapes or spins were tried again here, and any that came lower was taken. HSE06 relaxed the atoms to 0.005 eV/Å without strain, and to 0.01 at each strain of the series. DD-r²SCAN and r²SCAN each moved the atoms again, without strain. Each method has its own lattice and elastic constants, and its cutoff's middle is 390 eV in HSE06, 450 eV in DD-r²SCAN and 450 eV in r²SCAN. DD-r²SCAN is a dielectric-dependent global hybrid on r²SCAN, whose 8.5% of exact exchange is the inverse of r²SCAN's optical permittivity. G₀W₀ gives only the slope of the host's gap, on r²SCAN's orbitals and lattice and among 6×6×6 k-points, and warned that its gap or screening isn't converged. Each relaxed cell was searched for lower electronic states, with an open shell's net spin held. A strained one starts from the unstrained structure and magnetic order, so another form may come lower under strain. Dipoles come from the stress less the perfect supercell's, averaged over the defect's own symmetry. Charged formation energies have Kumagai and Oba's correction, with r²SCAN's static permittivity and its slope in the strain. Their dipoles take the band edge's own slope, in place of the program's estimated offset.", "known_error": "Against measurements, and as a share of their mean size, HSE06 missed the volumes of 12 dopants in Si, Ge, GaAs and diamond by 20% on average, the pressure shifts of 16 levels in Si, Ge, GaAs and InP by 19%, and the traceless dipoles of 6 defects in Si and diamond by 26%, with every clear sign right. Most of those levels' shifts are largely the band's own. No other host was checked, and so no oxide or nitride.", "definitions": "Strain and stress are positive in tension. The conventional cell's a lies along x and its b in the plane of x and y, and tensors are listed as xx, yy, zz, yz, xz and xy. The elastic dipole is minus the formation energy's slope in the strain, with the atoms' chemical potentials fixed. The relaxation volume is that energy's slope in the pressure, where 1 Å³ is 6.24 meV/GPa. It's the crystal's change of volume at a fixed number of sites. An atom's listed neighbours are only its nearest, and may leave out bonds that are over about a tenth longer. A charged defect's values depend on where its electrons go, and have the Fermi level tied to the valence band's top unless they name the conduction band. Where a strain splits either edge, dipoles and slopes take its mean, while the series takes the highest valence state and the lowest conduction one. Under biaxial strain the crystal is a film on the named plane with a free face, and under uniaxial stress a bar along the named direction with free sides, both by linear elasticity. Slopes are for the printed orientation under each equivalent plane or direction. The series takes at each sign the one that lowers the energy most, as if the defect could turn. Each charge is oriented and turned by itself, so the difference of two charges' printed slopes needn't be a level's.", "notes": ["At the charge +2: Another spin lay close in the search, so the spin is uncertain.", "At the charge +1: Another spin lay close in the search, so the spin is uncertain.", "At the charge 0: Another spin lay close in the search, so the spin is uncertain."], "host_crystal": {"space_group": "Fd-3m", "a_b_c_Å": {"HSE06": [5.439, 5.439, 5.439], "DD-r²SCAN": [5.438, 5.438, 5.438], "r²SCAN": [5.444, 5.444, 5.444]}, "volume_per_atom_Å3": {"HSE06": 20.11, "DD-r²SCAN": 20.1, "r²SCAN": 20.17}, "bulk_modulus_GPa": {"HSE06": 98, "DD-r²SCAN": 99, "r²SCAN": 97}, "elastic_constants_in_HSE06_GPa": {"C11": 169, "C12": 63, "C44": 81}, "band_gap_eV": {"HSE06": 1.14, "DD-r²SCAN": 1.13, "r²SCAN": 0.77}, "gap_under_pressure_meV_per_GPa": {"HSE06": -17.8, "DD-r²SCAN": -17.0, "r²SCAN": -17.7, "G₀W₀": -15.4}, "dipole_to_add_per_unit_charge_for_the_conduction_band_in_HSE06_eV": [-1.7, -1.7, -1.7, 0.0, 0.0, 0.0]}, "states": [{"charge": 2, "net_spin_μB": 2, "structure_in_HSE06": {"point_group_within_0.04_Å": "3m", "in_words": "One Zr lies between the sites, with 4 Si at 2.52 to 2.57 Å and 6 Si at 2.78 to 2.85 Å. The largest moments, in μB, are 0.68 on Zr, 0.10 on Si, 0.10 on Si and 0.10 on Si.", "nearest_atoms_Å": ["Zr 0.00 0.00 0.00", "Si 1.48 1.48 -1.41", "Si 1.48 -1.41 1.48", "Si -1.41 1.48 1.48", "Si -1.49 -1.48 -1.48", "Si -0.02 -0.02 -2.78", "Si -0.02 -2.78 -0.02", "Si -2.78 -0.02 -0.02", "Si 0.01 0.01 2.85", "Si 0.01 2.85 0.01", "Si 2.85 0.01 0.01"]}, "Bader_charges_and_volumes_in_HSE06": "Zr +1.26 e and 14.7 Å³", "elastic_dipole_eV": {"HSE06": [10.9, 10.9, 10.9, 0.5, 0.5, 0.5], "DD-r²SCAN": [11.3, 11.3, 11.3, 0.5, 0.5, 0.5], "r²SCAN": [11.0, 11.0, 11.0, 0.5, 0.5, 0.5]}, "relaxation_volume_Å3": {"HSE06": 17.9, "DD-r²SCAN": 18.3, "r²SCAN": 18.3}, "relaxation_volume_with_the_Fermi_level_at_the_conduction_band_Å3": {"HSE06": 12.2, "DD-r²SCAN": 12.9, "r²SCAN": 12.6}, "slopes_of_the_formation_energy": {"meV_per_%_of_biaxial_strain": {"(0 0 1), (0 1 0), (1 0 0)": {"HSE06": -137, "DD-r²SCAN": -143, "r²SCAN": -140}}, "meV_per_%_of_strain_under_uniaxial_stress": {"[1 1 0], [0 1 1], [1 0 1]": {"HSE06": -70, "DD-r²SCAN": -73, "r²SCAN": -71}, "[1 -1 0], [1 0 -1], [0 1 -1]": {"HSE06": -59, "DD-r²SCAN": -61, "r²SCAN": -61}}}}, {"charge": 1, "net_spin_μB": 3, "structure_in_HSE06": {"point_group_within_0.04_Å": "-43m", "in_words": "One Zr lies between the sites, with 4 Si at 2.52 Å and 6 Si at 2.81 Å. The largest moments, in μB, are 0.93 on Zr, 0.13 on Si, 0.13 on Si and 0.13 on Si.", "nearest_atoms_Å": ["Zr 0.00 0.00 0.00", "Si -1.46 -1.46 -1.46", "Si 1.46 -1.46 1.46", "Si 1.46 1.46 -1.46", "Si -1.46 1.46 1.46", "Si 0.00 0.00 2.81", "Si 0.00 -2.81 0.00", "Si 0.00 0.00 -2.81", "Si 2.81 0.00 0.00", "Si 0.00 2.81 0.00", "Si -2.81 0.00 0.00"]}, "Bader_charges_and_volumes_in_HSE06": "Zr +1.14 e and 15.0 Å³", "elastic_dipole_eV": {"HSE06": [9.6, 9.6, 9.6, 0.0, 0.0, 0.0], "DD-r²SCAN": [10.0, 10.0, 10.0, 0.0, 0.0, 0.0], "r²SCAN": [9.8, 9.8, 9.8, 0.0, 0.0, 0.0]}, "relaxation_volume_Å3": {"HSE06": 15.7, "DD-r²SCAN": 16.3, "r²SCAN": 16.2}, "relaxation_volume_with_the_Fermi_level_at_the_conduction_band_Å3": {"HSE06": 12.9, "DD-r²SCAN": 13.5, "r²SCAN": 13.4}, "slopes_of_the_formation_energy": {"meV_per_%_of_biaxial_strain": {"(0 0 1), (0 1 0), (1 0 0)": {"HSE06": -121, "DD-r²SCAN": -127, "r²SCAN": -124}}, "meV_per_%_of_strain_under_uniaxial_stress": {"[1 1 0], [1 -1 0], [1 0 -1], [0 1 1], [1 0 1], [0 1 -1]": {"HSE06": -56, "DD-r²SCAN": -59, "r²SCAN": -58}}}}, {"charge": 0, "net_spin_μB": 2, "structure_in_HSE06": {"point_group_within_0.04_Å": "3m", "in_words": "One Zr lies between the sites, with 4 Si at 2.47 to 2.53 Å and 6 Si at 2.78 to 2.82 Å. The largest moments, in μB, are 0.60 on Zr, 0.11 on Si, 0.11 on Si and 0.11 on Si.", "nearest_atoms_Å": ["Zr 0.00 0.00 0.00", "Si 1.43 1.43 -1.43", "Si -1.45 -1.45 -1.48", "Si 1.48 -1.45 1.45", "Si -1.45 1.48 1.45", "Si -0.01 -0.02 2.78", "Si -0.01 -2.78 0.02", "Si -2.78 -0.01 0.02", "Si 2.82 -0.03 0.03", "Si -0.03 -0.03 -2.82", "Si -0.03 2.82 0.03"]}, "Bader_charges_and_volumes_in_HSE06": "Zr +1.08 e and 15.1 Å³", "elastic_dipole_eV": {"HSE06": [8.0, 8.0, 8.0, 0.2, 0.2, -0.2], "DD-r²SCAN": [8.4, 8.4, 8.4, 0.2, 0.2, -0.2], "r²SCAN": [8.2, 8.2, 8.2, 0.2, 0.2, -0.2]}, "relaxation_volume_Å3": {"HSE06": 13.0, "DD-r²SCAN": 13.6, "r²SCAN": 13.5}, "slopes_of_the_formation_energy": {"meV_per_%_of_biaxial_strain": {"(0 0 1), (0 1 0), (1 0 0)": {"HSE06": -100, "DD-r²SCAN": -106, "r²SCAN": -103}}, "meV_per_%_of_strain_under_uniaxial_stress": {"[1 1 0], [1 0 -1], [0 1 -1]": {"HSE06": -45, "DD-r²SCAN": -48, "r²SCAN": -47}, "[1 -1 0], [0 1 1], [1 0 1]": {"HSE06": -49, "DD-r²SCAN": -52, "r²SCAN": -50}}}}], "levels": [{"transition": "(+2/+1)", "above_the_valence_band_eV": {"HSE06": 0.27, "DD-r²SCAN": 0.21, "r²SCAN": 0.03}, "growth_of_its_distance_from_the_valence_band_meV_per_GPa": {"HSE06": -13, "DD-r²SCAN": -13, "r²SCAN": -13}, "growth_of_its_distance_from_the_conduction_band_meV_per_GPa": {"HSE06": -4, "DD-r²SCAN": -4, "r²SCAN": -5}}, {"transition": "(+1/0)", "above_the_valence_band_eV": {"HSE06": 0.85, "DD-r²SCAN": 0.81, "r²SCAN": 0.56}, "growth_of_its_distance_from_the_valence_band_meV_per_GPa": {"HSE06": -17, "DD-r²SCAN": -17, "r²SCAN": -17}, "growth_of_its_distance_from_the_conduction_band_meV_per_GPa": {"HSE06": -1, "DD-r²SCAN": 0, "r²SCAN": -1}}], "agreement_of_the_methods": "Each of the defect's volumes and slopes has 3 methods. Of the 16 that aren't close to zero, they agree on every sign, and their range is a median 5% of the largest size. They agree on the order of the charges' volumes.", "series_in_HSE06": {"hydrostatic_pressure": {"volume_change_%": [-1.5, 0.0, 1.5], "pressure_GPa": [1.52, 0.0, -1.42], "band_gap_eV": [1.109, 1.136, 1.162], "charge_+2": {"change_in_formation_energy_meV": [168, 0, -160], "the_same_at_the_conduction_band_meV": [113, 0, -108], "mean_distance_from_Zr_to_its_7_nearest_Si_Å": [2.629, 2.64, 2.651]}, "charge_+1": {"change_in_formation_energy_meV": [148, 0, -141], "the_same_at_the_conduction_band_meV": [121, 0, -115], "mean_distance_from_Zr_to_its_10_nearest_Si_Å": [2.681, 2.693, 2.705]}, "charge_0": {"change_in_formation_energy_meV": [122, 0, -117], "mean_distance_from_Zr_to_its_4_nearest_Si_Å": [2.505, 2.513, 2.522]}, "(+2/+1)_above_the_valence_band_eV": [0.247, 0.267, 0.287], "(+1/0)_above_the_valence_band_eV": [0.826, 0.851, 0.875]}, "biaxial_strain_on_(0 0 1)_unless_another_is_named": {"strain_%": [-2.0, -1.0, 0.0, 1.0, 2.0], "stress_GPa": [-3.92, -1.9, 0.0, 1.8, 3.49], "volume_change_per_unit_strain": 1.26, "band_gap_eV": [0.89, 1.015, 1.136, 0.965, 0.799], "rise_of_the_valence_top_beyond_its_mean_slope_meV": [97, 46, 0, 86, 169], "what_spin–orbit_coupling_would_add_to_that_rise_meV": [0, 0, 0, -14, -16], "charge_+2": {"change_in_formation_energy_meV": [454, 226, 0, 32, 54], "the_same_at_the_conduction_band_meV": [-38, -16, 0, -310, -620], "mean_distance_from_Zr_to_its_7_nearest_Si_Å": [2.626, 2.632, 2.64, 2.651, 2.664]}, "charge_+1": {"change_in_formation_energy_meV": [348, 169, 0, -32, -62], "the_same_at_the_conduction_band_meV": [102, 48, 0, -203, -399], "mean_distance_from_Zr_to_its_10_nearest_Si_Å": [2.673, 2.683, 2.693, 2.703, 2.713]}, "charge_0": {"change_in_formation_energy_meV": [164, 85, 0, -116, -256], "mean_distance_from_Zr_to_its_4_nearest_Si_Å": [2.501, 2.507, 2.513, 2.52, 2.527]}, "(+2/+1)_above_the_valence_band_eV": [0.161, 0.211, 0.267, 0.203, 0.151], "(+1/0)_above_the_valence_band_eV": [0.668, 0.766, 0.851, 0.768, 0.657]}, "uniaxial_stress_along_[1 1 0]_unless_another_is_named": {"strain_%": [-1.0, 0.0, 1.0], "stress_GPa": [-1.76, 0.0, 1.7], "volume_change_per_unit_strain": 0.59, "band_gap_eV": [1.027, 1.136, 1.048], "rise_of_the_valence_top_beyond_its_mean_slope_meV": [74, 0, 40], "what_spin–orbit_coupling_would_add_to_that_rise_meV": [-13, 0, -5], "charge_+2": {"direction": ["[1 -1 0]", null, "[1 1 0]"], "change_in_formation_energy_meV": [205, 0, 6], "the_same_at_the_conduction_band_meV": [-13, 0, -170], "mean_distance_from_Zr_to_its_7_nearest_Si_Å": [2.635, 2.64, 2.644]}, "charge_+1": {"change_in_formation_energy_meV": [128, 0, -19], "the_same_at_the_conduction_band_meV": [19, 0, -107], "mean_distance_from_Zr_to_its_10_nearest_Si_Å": [2.688, 2.693, 2.698]}, "charge_0": {"direction": ["[1 1 0]", null, "[1 -1 0]"], "change_in_formation_energy_meV": [36, 0, -58], "mean_distance_from_Zr_to_its_4_nearest_Si_Å": [2.511, 2.513, 2.517]}, "(+2/+1)_above_the_valence_band_eV": [0.191, 0.267, 0.242], "(+1/0)_above_the_valence_band_eV": [0.758, 0.851, 0.812]}}, "run_times": ["r²SCAN relaxation and search for lower states of the perfect supercell, in the DFT code (256 atoms): 158 s on 16 vCPUs (AMD EPYC).", "r²SCAN relaxation, in the DFT code, 6 runs (257 atoms): 179 to 472 s each on 8 vCPUs (AMD EPYC).", "HSE06 relaxation and search for lower states of the perfect supercell, in the DFT code (256 atoms): 30 s on one H200.", "HSE06 relaxation, in the DFT code, 6 runs (257 atoms): 13 to 63 s each on one H200.", "HSE06 relaxation and search for lower states, in the DFT code, 2 runs (257 atoms): 54 to 62 s each on one H200.", "HSE06 relaxations and searches for lower states under strain of the perfect supercell, in the DFT code, 2 runs (256 atoms): 59 to 105 s each on one H100.", "HSE06 relaxations and searches for lower states under strain of the perfect supercell, in the DFT code, 2 runs (256 atoms): 61 to 65 s each on one H200.", "HSE06 relaxations and searches for lower states under strain, in the DFT code, 3 runs (257 atoms): 251 to 360 s each on one H200.", "HSE06 relaxation and search for lower states, in the DFT code (257 atoms): 42 s on one H100.", "DD-r²SCAN relaxation and search for lower states of the perfect supercell, in the DFT code (256 atoms): 47 s on one H200.", "DD-r²SCAN relaxation and search for lower states, in the DFT code, 3 runs (257 atoms): 59 to 87 s each on one H200.", "r²SCAN relaxation and search for lower states, in the DFT code, 3 runs (257 atoms): 328 to 731 s each on 16 vCPUs (AMD EPYC, Intel Xeon)."]}